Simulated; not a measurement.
{"series": "The ideal strength of rock-salt crystals in shear on (1 1 1) along [-1 -1 2]", "what_changes": "the crystal", "about": "These values are gathered from the members' own records, and the series may have further members that aren't given here. A pair of members is compared in the methods that have both. The methods disagree on it if two put it in opposite orders, each by more than any stated margin, and it's otherwise too close to tell if one is within that margin. Signs are counted likewise. A percentage is null where the mean size is within the margin. Agreement between methods doesn't show that they're right.", "quantities": [{"quantity": "the peak stress, in GPa", "methods_and_checks": [{"for": ["rock-salt MgO"], "about": "The ideal strength is the first peak of the true stress against the engineering strain, along a path that keeps the cell's periodicity and the symmetry that the load leaves. It is an upper bound for a crystal with no defects, and real ones usually fail far below it. Each functional followed its own path in VASP 6.6.1 (a patched build), but any value of HSE06's is an estimate from a single point. On the cases calculated so far, the main method missed its check against published measurements, most of them taken from abstracts or at second hand: a crystal's lowest limit in shear differed from the stress at an indenter's first pop-in by 38% (1.9 GPa) at the median of 22 crystals, and was the higher in 12, and the order was right in 83% of the pairs whose measurements differ by over 30%."}, {"for": ["rock-salt TiN", "rock-salt ZrN", "rock-salt NbN"], "about": "The ideal strength is the first peak of the true stress against the engineering strain, along a path that keeps the cell's periodicity and the symmetry that the load leaves. It is an upper bound for a crystal with no defects, and real ones usually fail far below it. Each functional followed its own path in VASP 6.6.1 (a patched build). On the cases calculated so far, the main method missed its check against published measurements, most of them taken from abstracts or at second hand: a crystal's lowest limit in shear differed from the stress at an indenter's first pop-in by 38% (1.9 GPa) at the median of 22 crystals, and was the higher in 12, and the order was right in 83% of the pairs whose measurements differ by over 30%."}], "members": [{"member": "rock-salt MgO", "note": "In r²SCAN the path becomes unstable at about 15.3% strain and 14.2 GPa, which is 83% of its highest stress, by a soft phonon at Γ. Beyond that the crystal would leave this path. It may fail there, or turn into a less symmetric form that carries more, which wasn't followed.", "r2SCAN": 17.1, "PBEsol": 16.0, "RPBE": 12.3, "HSE06": 16.5}, {"member": "rock-salt TiN", "note": "In r²SCAN the path becomes unstable at about 15.5% strain and 26.4 GPa, which is 85% of its highest stress, by a soft phonon at q = (0.5, 0, 0.5). Beyond that the crystal would leave this path. It may fail there, or turn into a less symmetric form that carries more, which wasn't followed.", "r2SCAN": 31.0, "PBEsol": 32.2, "RPBE": 26.0}, {"member": "rock-salt ZrN", "note": "In r²SCAN the path becomes unstable at about 19.9% strain and 25.7 GPa, which is 97% of its highest stress, by a soft phonon at q = (0.5, 0, 0.5). Beyond that the crystal would leave this path. It may fail there, or turn into a less symmetric form that carries more, which wasn't followed.", "r2SCAN": 26.4, "PBEsol": 27.8, "RPBE": 22.7}, {"member": "rock-salt NbN", "note": "In r²SCAN this structure is unstable, or nearly so, even with no load: its lowest phonon is 10.63i THz at q = (1, 0, 0), and its stiffness's least eigenvalue 65 GPa. So the values are those of a crystal that may distort only as far as its cell and symmetry allow.", "r2SCAN": 25.2, "PBEsol": 27.1, "RPBE": 21.4}], "agreement": {"margin": 0.2, "all methods": {"on_each_member's_sign": {"agree": 4, "disagree": 0}, "on_each_pair's_order": {"agree": 6, "disagree": 0}}, "PBEsol against r2SCAN": {"on_each_member's_sign": {"agree": 4, "disagree": 0}, "on_each_pair's_order": {"agree": 6, "disagree": 0}, "mean_difference": 0.85, "mean_absolute_difference_as_percent_of_the_mean_size": 5.6, "mean_absolute_difference_in_changes_between_members_as_percent_of_their_mean_size": 21.4}, "RPBE against r2SCAN": {"on_each_member's_sign": {"agree": 4, "disagree": 0}, "on_each_pair's_order": {"agree": 6, "disagree": 0}, "mean_difference": -4.33, "mean_absolute_difference_as_percent_of_the_mean_size": 17.4, "mean_absolute_difference_in_changes_between_members_as_percent_of_their_mean_size": 11.4}}}, {"quantity": "the strain at the peak, in per cent", "methods_and_checks": [{"for": ["rock-salt MgO"], "about": "The ideal strength is the first peak of the true stress against the engineering strain, along a path that keeps the cell's periodicity and the symmetry that the load leaves. It is an upper bound for a crystal with no defects, and real ones usually fail far below it. Each functional followed its own path in VASP 6.6.1 (a patched build), but any value of HSE06's is an estimate from a single point. On the cases calculated so far, the main method missed its check against published measurements, most of them taken from abstracts or at second hand: a crystal's lowest limit in shear differed from the stress at an indenter's first pop-in by 38% (1.9 GPa) at the median of 22 crystals, and was the higher in 12, and the order was right in 83% of the pairs whose measurements differ by over 30%."}, {"for": ["rock-salt TiN", "rock-salt ZrN", "rock-salt NbN"], "about": "The ideal strength is the first peak of the true stress against the engineering strain, along a path that keeps the cell's periodicity and the symmetry that the load leaves. It is an upper bound for a crystal with no defects, and real ones usually fail far below it. Each functional followed its own path in VASP 6.6.1 (a patched build). On the cases calculated so far, the main method missed its check against published measurements, most of them taken from abstracts or at second hand: a crystal's lowest limit in shear differed from the stress at an indenter's first pop-in by 38% (1.9 GPa) at the median of 22 crystals, and was the higher in 12, and the order was right in 83% of the pairs whose measurements differ by over 30%."}], "members": [{"member": "rock-salt MgO", "note": "In r²SCAN the path becomes unstable at about 15.3% strain and 14.2 GPa, which is 83% of its highest stress, by a soft phonon at Γ. Beyond that the crystal would leave this path. It may fail there, or turn into a less symmetric form that carries more, which wasn't followed.", "r2SCAN": 28.0, "PBEsol": 28.0, "RPBE": 24.5}, {"member": "rock-salt TiN", "note": "In r²SCAN the path becomes unstable at about 15.5% strain and 26.4 GPa, which is 85% of its highest stress, by a soft phonon at q = (0.5, 0, 0.5). Beyond that the crystal would leave this path. It may fail there, or turn into a less symmetric form that carries more, which wasn't followed.", "r2SCAN": 24.5, "PBEsol": 24.5, "RPBE": 24.5}, {"member": "rock-salt ZrN", "note": "In r²SCAN the path becomes unstable at about 19.9% strain and 25.7 GPa, which is 97% of its highest stress, by a soft phonon at q = (0.5, 0, 0.5). Beyond that the crystal would leave this path. It may fail there, or turn into a less symmetric form that carries more, which wasn't followed.", "r2SCAN": 22.8, "PBEsol": 24.5, "RPBE": 21.0}, {"member": "rock-salt NbN", "note": "In r²SCAN this structure is unstable, or nearly so, even with no load: its lowest phonon is 10.63i THz at q = (1, 0, 0), and its stiffness's least eigenvalue 65 GPa. So the values are those of a crystal that may distort only as far as its cell and symmetry allow.", "r2SCAN": 29.9, "PBEsol": 30.2, "RPBE": 28.0}], "agreement": {"margin": 2.0, "all methods": {"on_each_member's_sign": {"agree": 4, "disagree": 0}, "on_each_pair's_order": {"agree": 3, "disagree": 0, "too_close_to_tell": 3}}, "PBEsol against r2SCAN": {"on_each_member's_sign": {"agree": 4, "disagree": 0}, "on_each_pair's_order": {"agree": 4, "disagree": 0, "too_close_to_tell": 2}, "mean_difference": 0.5, "mean_absolute_difference_as_percent_of_the_mean_size": 1.9, "mean_absolute_difference_in_changes_between_members_as_percent_of_their_mean_size": 21.8}, "RPBE against r2SCAN": {"on_each_member's_sign": {"agree": 4, "disagree": 0}, "on_each_pair's_order": {"agree": 3, "disagree": 0, "too_close_to_tell": 3}, "mean_difference": -1.8, "mean_absolute_difference_as_percent_of_the_mean_size": 6.8, "mean_absolute_difference_in_changes_between_members_as_percent_of_their_mean_size": 42.7}}}]}